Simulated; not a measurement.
{"material": "I4/mmm WSi₂(110) on Fm-3m K₂PdCl₆(111)", "family": "metals on semiconductors and insulators", "design": {"substrate": "K2PdCl6", "film": "WSi2", "fit": 1}, "method": "One abrupt interface between two stoichiometric slabs in vacuum, at 0 K, with the film strained to the substrate. Each crystal was relaxed beforehand in r²SCAN+rVV10 in VASP. The learned potential PET-MAD ranked its faces and endings, and with D3 chose the arrangement, and but for a ferromagnet set the film's thinning and inner displacements and each slab's far face, which DFT holds as they are. r²SCAN+rVV10 in our DFT code (PAW, 480 eV, dipole correction) relaxed up to 6 Å on each side of the interface, and the same atoms of each slab alone, for up to three pairs of endings. The values are those of the pair with the highest work of separation less what its two cuts cost in the potential. Band edges are those of the unstrained bulk crystals in HSE06, plus any spin–orbit shift from r²SCAN in VASP, lined up by the atoms' potentials in each slab's middle, and followed to the interface along any field there.", "check_against_measurements": {"summary": "The barriers were compared with published measurements on 249 pairs, whatever face was measured and with a pair's two barriers related by its measured gap, and were 0.45 eV off for electrons and 0.53 for holes (root mean square), with the largest misses on wide gaps. Their differences between two substrates under one metal beat predicting none, though for electrons only narrowly without the gaps of over 5 eV, but those between two metals on one substrate didn't: they were 0.44 eV off against 0.38, though 70% of those measured at 0.2 eV or more had the right sign. The works were compared with those of 62 pairs, mostly from liquid drops on ceramics or glass and then raised by 28% (the median by which the solid metals' calculated surface energies exceed their liquids' measured surface tensions), and were 0.76 J/m² too high on average, most of all on nitrides, SiC and diamond, and their differences were worse than predicting none (1.04 against 0.54 J/m²). The dipole is unchecked. Where two metals' barriers were calculated to differ by 0.65 eV or more, the measured difference was typically a third of that, so a ranking of metals is the calculation's, and may not hold in real contacts. The 25 electron barriers that were calculated at 0.6 eV or less, with 1.5 eV or more for holes, were 0.5 eV too low on average. About a fifth of the library was added after this comparison: most of its magnets, ordered alloys and semimetals, every crystal of over 24 atoms, and those with Pr, Nd or a noble gas. Eleven electron barriers with those metals, seven of them Cr's, were then 0.77 eV off, or 0.43 without Cr on BN, which was 2.2 eV too low. Three more were stopped unfinished.", "properties": {"electron barrier": {"bar": "missed, with an error in a change of substrate of 0.63 eV, against a bar of 0.40 and 1.31 for predicting no change", "least_change_taken_as_resolved": "0.65 eV"}, "hole barrier": {"bar": "missed, with an error in a change of substrate of 0.80 eV, against a bar of 0.40 and 1.71 for predicting no change", "least_change_taken_as_resolved": "0.8 eV"}}, "failed": {"a barrier's change between two metals on one substrate": "an error of 0.44 eV, against a bar of 0.40 and 0.38 for predicting no change", "work of separation": "an error in a change of 1.04 J/m², against a bar of 0.45 and 0.54 for predicting no change"}}, "warnings": ["Nothing tests whether the two crystals would react, or whether this interface could be grown. Other faces, endings or oxygen contents can give very different values."], "caution": "Some of these results are doubtful; see the notes after them.", "substrate": {"formula": "K2PdCl6", "space_group": "Fm-3m", "lattice_lengths_A": [9.62, 9.62, 9.62], "face": "(111)", "cells_in_the_ending": 1, "outer_planes_before_relaxing": "KCl₃, Pd at 1.4 Å, KCl₃ at 2.7 Å", "hse06_gap_eV": 2.14, "spin_orbit_coupling_included": true, "bare_ionisation_energy_eV": 7.7, "bare_electron_affinity_eV": 5.56}, "film": {"formula": "WSi2", "space_group": "I4/mmm", "lattice_lengths_A": [3.204, 3.204, 7.795], "face": "(110)", "cells_in_the_ending": 1, "outer_planes_before_relaxing": "WSi₂, WSi₂ at 2.3 Å", "bare_work_function_eV": 4.31}, "fit": "7 cells of WSi₂(110) on 3 of K₂PdCl₆(111), with [2-2-1] along [1-21], in 120.2 Å² and 234 atoms; the film is strained by −1.1% and −1.7% in the plane and +0.5% along its normal", "values": {"electron_barrier_eV": 0.54, "hole_barrier_eV": 1.6, "work_of_separation_J_per_m2": 1.28, "shortest_distance_across_A": 2.37, "interface_dipole_eV": -1.79}, "standard_errors": {}, "definitions": {"electron_barrier_eV": "The substrate's conduction edge less the Fermi level.", "hole_barrier_eV": "The Fermi level less the substrate's valence edge.", "work_of_separation_J_per_m2": "The energy to part the interface into two relaxed slabs, with the film still strained.", "shortest_distance_across_A": "The shortest distance between an atom of the substrate and one of the film.", "interface_dipole_eV": "How far joining raises the film's levels against the substrate's, from where a common vacuum level puts them."}, "search": ["the learned potential PET-MAD, with D3's dispersion, relaxed 32 placings, and has a work of separation of 1.51 J/m² for this one", "K₂PdCl₆ ends, before relaxing and in one cell of its face, in KCl₃, Pd at 1.4 Å, KCl₃ at 2.7 Å", "WSi₂ ends, before relaxing and in one cell of its face, in WSi₂, WSi₂ at 2.3 Å"], "other_endings": [], "bonding": "shortest distance across 2.37 Å (Si–Cl, the film's atom first); contacts within 1.17 times their covalent radii and 0.7 Å of both atoms' shortest: Si–Cl 2.5 per nm² at 2.37–2.43 Å, W–Cl 5.0 per nm² at 2.39–2.59 Å, Si–K 0.8 per nm² at 3.66 Å", "structure": {"cell_A": [[0.0, 11.782, 0.0], [-10.204, -5.891, 0.0], [0.0, 0.0, 48.0]], "symbols": "K Cl Cl Cl Pd Cl Cl Cl K K Cl Cl Cl Pd Cl Cl Cl K K Cl Cl Cl Pd Cl Cl Cl K K Cl Cl Cl Pd Cl Cl Cl K K Cl Cl Cl Pd Cl Cl Cl K K Cl Cl Cl Pd Cl Cl Cl K K Cl Cl Cl Pd Cl Cl Cl K K Cl Cl Cl Pd Cl Cl Cl K K Cl Cl Cl Pd Cl Cl Cl K K Cl Cl Cl Pd Cl Cl Cl K K Cl Cl Cl Pd Cl Cl Cl K K Cl Cl Cl Pd Cl Cl Cl K W Si Si W Si Si W Si Si W Si Si W Si Si W Si Si W Si Si W Si Si W Si Si W Si Si W Si Si W Si Si W Si Si W Si Si W Si Si W Si Si W Si Si W Si Si W Si Si W Si Si W Si Si W Si Si W Si Si W Si Si W Si Si W Si Si W Si Si W Si Si W Si Si W Si Si W Si Si W Si Si W Si Si W Si Si W Si Si W Si Si W Si Si W Si Si W Si Si W Si Si W Si Si W Si Si", "substrate_atoms": 108, "positions_from_the_learned_potential_A": [[-6.8, 3.92, 7.3], [-1.65, 0.95, 7.1], [-3.4, 3.99, 7.1], [-5.15, 0.95, 7.1], [-10.2, 5.89, 8.42], [-8.57, 4.95, 9.79], [-6.8, 1.88, 9.79], [-5.02, 4.95, 9.79], [-3.4, 1.96, 9.88], [-10.2, 5.89, 12.66], [-5.04, 2.91, 12.71], [-3.4, 0.07, 12.71], [-1.76, 2.91, 12.71], [-3.4, 1.96, 14.05], [-1.76, 1.02, 15.39], [-3.4, 3.86, 15.39], [-5.04, 1.02, 15.39], [-6.8, 3.93, 15.44], [-3.4, 1.96, 18.21], [-8.44, 4.88, 18.26], [-6.8, 2.03, 18.26], [-5.16, 4.88, 18.26], [-6.8, 3.93, 19.6], [-5.16, 2.98, 20.94], [-6.8, 5.82, 20.94], [-8.44, 2.98, 20.94], [-10.2, 5.89, 20.99], [-6.81, 3.92, 23.51], [-1.5, 1.19, 24.28], [-3.47, 3.92, 24.01], [-5.16, 0.82, 23.69], [-6.99, 0.1, 25.5], [-8.36, 5.13, 26.87], [-7.05, 2.02, 26.86], [-5.06, 4.69, 26.88], [-3.86, 1.68, 26.09], [-10.2, -1.97, 7.3], [-5.05, 6.84, 7.1], [-6.8, -1.91, 7.1], [-8.55, 6.84, 7.1], [-3.39, 5.89, 8.42], [-1.77, 4.95, 9.79], [-10.2, -4.01, 9.79], [-8.43, -0.95, 9.79], [-6.8, 7.85, 9.88], [-3.4, 5.89, 12.66], [-8.44, -2.98, 12.71], [-6.8, 5.96, 12.71], [-5.16, 8.8, 12.71], [-6.8, -3.93, 14.05], [-5.16, 6.91, 15.39], [-6.8, -2.03, 15.39], [-8.44, 6.91, 15.39], [-0.0, 3.93, 15.44], [-6.8, -3.93, 18.21], [-1.64, 4.88, 18.26], [-0.0, 2.03, 18.26], [-8.56, -1.02, 18.26], [-0.0, 3.93, 19.6], [-8.56, -2.91, 20.94], [0.0, 5.82, 20.94], [-1.64, 2.98, 20.94], [-3.4, 5.89, 20.99], [-10.18, -1.96, 23.6], [-4.86, 6.95, 23.74], [-7.05, -1.86, 24.28], [-8.48, 6.87, 24.02], [-10.04, -5.73, 25.5], [-1.96, 3.51, 27.22], [-8.85, -3.34, 27.23], [-9.64, 0.0, 27.24], [-6.32, 7.63, 26.12], [-3.4, 9.81, 7.3], [-8.45, 0.95, 7.1], [-10.2, 3.99, 7.1], [-1.75, 6.84, 7.1], [-6.8, -0.0, 8.42], [-5.17, -0.94, 9.79], [-3.4, 7.77, 9.79], [-1.62, 10.84, 9.79], [-10.2, 1.96, 9.88], [-6.8, -0.0, 12.66], [-1.64, 8.8, 12.71], [0.0, 5.96, 12.71], [-8.56, 2.91, 12.71], [-0.0, 7.85, 14.05], [-8.56, 1.02, 15.39], [-10.2, 3.86, 15.39], [-1.64, 6.91, 15.39], [-3.4, 9.82, 15.44], [-0.0, 7.85, 18.21], [-5.04, -1.02, 18.26], [-3.4, 7.92, 18.26], [-1.76, 10.77, 18.26], [-3.4, 9.82, 19.6], [-1.76, 8.87, 20.94], [-3.4, -0.07, 20.94], [-5.04, -2.91, 20.94], [-6.8, -0.0, 20.99], [-3.41, -1.92, 23.47], [-8.51, 1.02, 24.04], [-0.17, 9.98, 23.69], [-1.63, 6.57, 24.33], [-3.4, 5.67, 25.51], [-5.37, -0.81, 27.1], [-3.39, 7.53, 27.11], [-1.45, -0.73, 27.1], [-0.06, 8.46, 26.11], [-6.83, -1.91, 40.73], [-4.87, 8.18, 40.9], [-8.79, -0.2, 40.9], [-9.75, 0.62, 38.52], [-7.8, -1.06, 38.59], [-5.86, -2.75, 38.59], [-6.83, -1.91, 36.3], [-4.88, 8.19, 36.3], [-8.78, -0.22, 36.3], [-9.75, 0.62, 34.06], [-7.8, -1.06, 34.06], [-5.86, -2.75, 34.06], [-6.83, -1.91, 31.83], [-4.89, 8.19, 31.78], [-8.77, -0.21, 31.78], [-5.37, -0.25, 29.56], [-7.77, -1.08, 29.55], [-5.88, -2.78, 29.54], [-5.37, 5.67, 40.73], [-3.41, 3.97, 40.9], [-7.33, 7.37, 40.9], [-8.29, -3.59, 38.52], [-6.35, 6.51, 38.59], [-4.4, 4.82, 38.59], [-5.37, 5.67, 36.3], [-3.43, 3.98, 36.3], [-7.32, 7.35, 36.3], [-8.29, -3.59, 34.06], [-6.34, 6.5, 34.05], [-4.41, 4.83, 34.05], [-5.37, 5.68, 31.82], [-3.44, 4.0, 31.76], [-7.31, 7.34, 31.78], [-3.89, 7.36, 29.57], [-6.34, 6.5, 29.51], [-4.42, 4.84, 29.36], [-3.91, 1.46, 40.73], [-1.95, -0.24, 40.9], [-5.88, 3.16, 40.9], [-6.83, 3.98, 38.52], [-4.89, 2.3, 38.59], [-2.94, 0.62, 38.59], [-3.92, 1.46, 36.3], [-1.97, -0.23, 36.3], [-5.86, 3.15, 36.3], [-6.83, 3.98, 34.04], [-4.89, 2.3, 34.05], [-2.95, 0.62, 34.05], [-3.92, 1.46, 31.82], [-1.97, -0.22, 31.76], [-5.86, 3.15, 31.76], [-2.42, 3.17, 29.57], [-4.87, 2.3, 29.5], [-2.98, 0.66, 29.51], [-9.74, -5.27, 40.73], [-7.78, 4.81, 40.9], [-1.5, 2.32, 40.9], [-2.46, 3.14, 38.52], [-0.52, 1.46, 38.59], [-8.77, 5.67, 38.59], [-9.75, -5.27, 36.3], [-7.8, 4.82, 36.3], [-1.49, 2.3, 36.3], [-2.46, 3.14, 34.05], [-0.51, 1.46, 34.06], [-8.77, 5.67, 34.05], [-9.75, -5.27, 31.83], [-7.81, 4.83, 31.74], [-1.49, 2.3, 31.79], [-8.32, -3.57, 29.58], [-0.51, 1.44, 29.57], [-8.79, 5.66, 29.32], [-8.28, 2.3, 40.73], [-6.32, 0.6, 40.9], [-0.05, 9.89, 40.9], [-1.0, 10.72, 38.52], [-9.26, 3.14, 38.59], [-7.31, 1.46, 38.59], [-8.29, 2.3, 36.3], [-6.34, 0.61, 36.3], [-0.03, 9.88, 36.3], [-1.0, 10.72, 34.05], [-9.26, 3.14, 34.05], [-7.32, 1.46, 34.04], [-8.29, 2.3, 31.82], [-6.35, 0.63, 31.74], [-0.02, 9.88, 31.77], [-6.82, 3.98, 29.62], [-9.23, 3.13, 29.51], [-7.31, 1.49, 29.32], [-2.45, 9.03, 40.73], [-0.49, 7.34, 40.9], [-4.42, -1.05, 40.9], [-5.37, -0.22, 38.52], [-3.43, -1.91, 38.59], [-1.48, 8.19, 38.59], [-2.46, 9.03, 36.3], [-0.51, 7.35, 36.3], [-4.41, -1.06, 36.3], [-5.37, -0.22, 34.05], [-3.43, -1.91, 34.05], [-1.49, 8.2, 34.06], [-2.45, 9.04, 31.83], [-0.51, 7.36, 31.79], [-4.4, -1.06, 31.77], [-1.02, 10.73, 29.56], [-3.41, -1.92, 29.53], [-1.45, 8.22, 29.55], [-1.0, 4.83, 40.73], [-9.24, -2.76, 40.9], [-2.96, 6.53, 40.9], [-3.92, 7.35, 38.52], [-1.97, 5.67, 38.59], [-0.03, 3.98, 38.59], [-1.0, 4.83, 36.3], [-9.26, -2.75, 36.3], [-2.95, 6.51, 36.3], [-3.91, 7.35, 34.05], [-1.97, 5.67, 34.07], [-0.03, 3.99, 34.07], [-1.0, 4.84, 31.86], [-9.25, -2.75, 31.8], [-2.95, 6.51, 31.78], [-9.74, 0.59, 29.58], [-1.95, 5.69, 29.58], [-0.03, 4.0, 29.62]], "relaxed_positions_A": [[-6.8, 3.92, 7.3], [-1.65, 0.95, 7.1], [-3.4, 3.99, 7.1], [-5.15, 0.95, 7.1], [-10.2, 5.89, 8.42], [-8.57, 4.95, 9.79], [-6.8, 1.88, 9.79], [-5.02, 4.95, 9.79], [-3.4, 1.96, 9.88], [-10.2, 5.89, 12.66], [-5.04, 2.91, 12.71], [-3.4, 0.07, 12.71], [-1.76, 2.91, 12.71], [-3.4, 1.96, 14.05], [-1.76, 1.02, 15.39], [-3.4, 3.86, 15.39], [-5.04, 1.02, 15.39], [-6.8, 3.93, 15.44], [-3.4, 1.96, 18.21], [-8.44, 4.88, 18.26], [-6.8, 2.03, 18.26], [-5.16, 4.88, 18.26], [-6.8, 3.93, 19.6], [-5.16, 2.98, 20.94], [-6.8, 5.82, 20.94], [-8.44, 2.98, 20.94], [-10.2, 5.89, 20.99], [-6.81, 3.92, 23.46], [-1.5, 1.15, 24.24], [-3.38, 3.94, 24.03], [-5.15, 0.88, 23.61], [-6.97, 0.03, 25.5], [-8.37, 5.19, 26.92], [-7.05, 1.93, 26.89], [-4.92, 4.66, 26.92], [-3.87, 1.65, 26.02], [-10.2, -1.97, 7.3], [-5.05, 6.84, 7.1], [-6.8, -1.91, 7.1], [-8.55, 6.84, 7.1], [-3.39, 5.89, 8.42], [-1.77, 4.95, 9.79], [-10.2, -4.01, 9.79], [-8.43, -0.95, 9.79], [-6.8, 7.85, 9.88], [-3.4, 5.89, 12.66], [-8.44, -2.98, 12.71], [-6.8, 5.96, 12.71], [-5.16, 8.8, 12.71], [-6.8, -3.93, 14.05], [-5.16, 6.91, 15.39], [-6.8, -2.03, 15.39], [-8.44, 6.91, 15.39], [0.0, 3.93, 15.44], [-6.8, -3.93, 18.21], [-1.64, 4.88, 18.26], [0.0, 2.03, 18.26], [-8.56, -1.02, 18.26], [0.0, 3.93, 19.6], [-8.56, -2.91, 20.94], [0.0, 5.82, 20.94], [-1.64, 2.98, 20.94], [-3.4, 5.89, 20.99], [-10.18, -1.96, 23.59], [-4.96, 6.89, 23.67], [-6.98, -1.88, 24.24], [-8.51, 6.89, 24.06], [-10.07, -5.7, 25.53], [-1.87, 3.37, 27.21], [-8.79, -3.24, 27.21], [-9.73, 0.01, 27.2], [-6.28, 7.62, 26.06], [-3.4, 9.81, 7.3], [-8.45, 0.95, 7.1], [-10.2, 3.99, 7.1], [-1.75, 6.84, 7.1], [-6.8, -0.0, 8.42], [-5.17, -0.94, 9.79], [-3.4, 7.77, 9.79], [-1.62, 10.84, 9.79], [-10.2, 1.96, 9.88], [-6.8, 0.0, 12.66], [-1.64, 8.8, 12.71], [0.0, 5.96, 12.71], [-8.56, 2.91, 12.71], [0.0, 7.85, 14.05], [-8.56, 1.02, 15.39], [-10.2, 3.86, 15.39], [-1.64, 6.91, 15.39], [-3.4, 9.82, 15.44], [0.0, 7.85, 18.21], [-5.04, -1.02, 18.26], [-3.4, 7.92, 18.26], [-1.76, 10.77, 18.26], [-3.4, 9.82, 19.6], [-1.76, 8.87, 20.94], [-3.4, -0.07, 20.94], [-5.04, -2.91, 20.94], [-6.8, 0.0, 20.99], [-3.4, -1.95, 23.45], [-8.5, 0.95, 24.06], [-0.06, 9.92, 23.61], [-1.65, 6.64, 24.26], [-3.33, 5.69, 25.51], [-5.34, -0.86, 27.05], [-3.34, 7.56, 27.05], [-1.5, -0.71, 27.06], [-0.07, 8.48, 26.04], [-6.83, -1.9, 40.79], [-4.87, 8.18, 40.96], [-8.8, -0.2, 40.96], [-9.75, 0.62, 38.58], [-7.81, -1.06, 38.66], [-5.86, -2.74, 38.65], [-6.84, -1.9, 36.37], [-4.89, 8.19, 36.36], [-8.78, -0.21, 36.37], [-9.75, 0.62, 34.1], [-7.81, -1.06, 34.09], [-5.87, -2.74, 34.1], [-6.84, -1.9, 31.83], [-4.9, 8.19, 31.81], [-8.78, -0.19, 31.79], [-5.37, -0.25, 29.55], [-7.76, -1.05, 29.6], [-5.88, -2.77, 29.57], [-5.37, 5.67, 40.79], [-3.41, 3.98, 40.96], [-7.34, 7.38, 40.96], [-8.29, -3.58, 38.58], [-6.35, 6.52, 38.66], [-4.4, 4.83, 38.65], [-5.38, 5.67, 36.37], [-3.43, 3.99, 36.36], [-7.33, 7.36, 36.37], [-8.29, -3.58, 34.1], [-6.35, 6.51, 34.08], [-4.41, 4.83, 34.09], [-5.38, 5.68, 31.82], [-3.44, 3.99, 31.76], [-7.33, 7.34, 31.79], [-3.9, 7.36, 29.57], [-6.34, 6.49, 29.55], [-4.44, 4.82, 29.29], [-3.92, 1.47, 40.79], [-1.96, -0.23, 40.96], [-5.88, 3.17, 40.96], [-6.84, 3.99, 38.58], [-4.89, 2.31, 38.66], [-2.95, 0.62, 38.65], [-3.92, 1.46, 36.37], [-1.97, -0.22, 36.36], [-5.87, 3.15, 36.37], [-6.84, 3.99, 34.08], [-4.89, 2.31, 34.09], [-2.95, 0.62, 34.09], [-3.92, 1.47, 31.81], [-1.97, -0.23, 31.79], [-5.87, 3.15, 31.8], [-2.4, 3.14, 29.53], [-4.88, 2.29, 29.54], [-2.98, 0.64, 29.56], [-9.75, -5.27, 40.79], [-7.79, 4.82, 40.96], [-1.51, 2.33, 40.96], [-2.46, 3.15, 38.58], [-0.52, 1.47, 38.66], [-8.78, 5.67, 38.65], [-9.75, -5.27, 36.37], [-7.8, 4.83, 36.36], [-1.5, 2.31, 36.37], [-2.47, 3.15, 34.09], [-0.52, 1.46, 34.08], [-8.78, 5.67, 34.11], [-9.76, -5.26, 31.84], [-7.81, 4.84, 31.79], [-1.5, 2.31, 31.81], [-8.32, -3.54, 29.54], [-0.49, 1.4, 29.63], [-8.77, 5.65, 29.21], [-8.29, 2.31, 40.79], [-6.33, 0.61, 40.96], [-0.05, 9.9, 40.96], [-1.0, 10.72, 38.58], [-9.27, 3.15, 38.66], [-7.32, 1.46, 38.65], [-8.29, 2.31, 36.37], [-6.35, 0.62, 36.36], [-0.04, 9.89, 36.37], [-1.01, 10.72, 34.09], [-9.26, 3.14, 34.08], [-7.32, 1.47, 34.09], [-8.31, 2.3, 31.83], [-6.36, 0.63, 31.76], [-0.03, 9.89, 31.79], [-6.83, 3.99, 29.66], [-9.22, 3.14, 29.55], [-7.31, 1.52, 29.23], [-2.46, 9.04, 40.79], [-0.5, 7.34, 40.96], [-4.42, -1.04, 40.96], [-5.38, -0.22, 38.58], [-3.44, -1.9, 38.66], [-1.49, 8.2, 38.65], [-2.46, 9.04, 36.37], [-0.52, 7.35, 36.36], [-4.41, -1.06, 36.37], [-5.38, -0.21, 34.08], [-3.44, -1.9, 34.09], [-1.49, 8.2, 34.1], [-2.47, 9.04, 31.83], [-0.52, 7.36, 31.82], [-4.42, -1.05, 31.79], [-1.02, 10.72, 29.56], [-3.43, -1.92, 29.57], [-1.48, 8.21, 29.59], [-1.0, 4.83, 40.79], [-9.24, -2.76, 40.96], [-2.97, 6.53, 40.96], [-3.92, 7.36, 38.58], [-1.98, 5.68, 38.66], [-0.03, 3.99, 38.65], [-1.01, 4.83, 36.37], [-9.26, -2.75, 36.36], [-2.95, 6.52, 36.37], [-3.92, 7.36, 34.09], [-1.98, 5.67, 34.1], [-0.04, 3.99, 34.1], [-1.01, 4.84, 31.85], [-9.25, -2.75, 31.83], [-2.97, 6.52, 31.79], [-9.77, 0.59, 29.53], [-1.99, 5.68, 29.6], [-0.03, 4.0, 29.69]], "largest_force_eV_per_A": 0.065}, "notes_on_the_results": {"known_limit": "The crystals have begun to react or mix, which the values include, where atoms have lost at least half of their shortest bonds to their own crystal and are bonded to the other: 3 Cl of K₂PdCl₆ (from Pd to W). Against measurements of liquid metals on crystals with a gap, this method's works of separation did worse than predicting no change. They are those of ideal, clean faces, and can be many times the measured ones, above all on diamond, SiC and nitrides. Our DFT code often warns that a k-mesh, which is shifted off Γ, lacks the crystal's symmetry. For 107 bulk crystals with that warning, the HSE06 gaps were within 0.1 eV of VASP's. Its effect on the slabs is untested.", "warnings": ["The interface has rearranged, moving an atom of Cl in K₂PdCl₆ by 1.8 Å. The work includes that, and another search could end elsewhere."]}, "run_times": ["structure search with the learned potential PET-MAD and D3 (234 atoms): 416 s on 16 vCPUs (AMD EPYC).", "r²SCAN+rVV10 potentials and edges of a bulk crystal in our DFT code (9 atoms): 6 s on 16 vCPUs (AMD EPYC).", "HSE06 band edges of a bulk crystal in our DFT code (9 atoms): 10 s on 16 vCPUs (AMD EPYC).", "r²SCAN+rVV10 relaxation of a slab in our DFT code, 3 runs (108 to 234 atoms): 68 to 899 s each on 16 vCPUs (AMD EPYC, Intel Xeon).", "r²SCAN+rVV10 single point of a slab in our DFT code (234 atoms): 418 s on 60 vCPUs (AMD EPYC).", "r²SCAN+rVV10 single point of a slab in our DFT code, 2 runs (108 to 126 atoms): 84 to 211 s each on 16 vCPUs (AMD EPYC, Intel Xeon)."]}